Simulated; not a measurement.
{"series": "Ordered monolayers: R = octyl; Si(110), with one H on each top Si atom; 4.79 molecules per nm²", "what_changes": "the head", "about": "These values are gathered from the members' own records, and the series may have further members that aren't given here. A pair of members is compared in the methods that have both. The methods disagree on it if two put it in opposite orders, each by more than any stated margin, and it's otherwise too close to tell if one is within that margin. Signs are counted likewise. A percentage is null where the mean size is within the margin. Agreement between methods doesn't show that they're right.", "quantities": [{"quantity": "the energy of the equation, per molecule, in eV", "methods_and_checks": ["Plane-wave PAW DFT in VASP 6.6.1, at 0 K with no vibrations. rev-vdW-DF2 relaxed the structures, and r²SCAN+rVV10, optB88-vdW and BEEF-vdW are single points on those. These calculations missed our marks against measured monolayers, as their changes of work function are off by 69 to 87%, mostly too negative, and their energies are unchecked. A second, harder search of 55 random layers found a packing over 0.1 eV lower for 3 of them, by up to 0.3 eV (16%). It moved their changes of work function, which depend strongly on the packing, by about 0.14 eV (12%) on average, and by up to 1.6 eV."], "members": [{"member": "Si–H* + R–CH=CH₂ → Si–CH₂CH₂R*", "rev-vdW-DF2": -1.92, "r²SCAN+rVV10": -1.99, "optB88-vdW": -2.2, "BEEF-vdW": -1.57}, {"member": "Si–H* + R–C≡CH → Si–CH=CHR*", "rev-vdW-DF2": -2.59, "r²SCAN+rVV10": -2.65, "optB88-vdW": -2.85, "BEEF-vdW": -2.34}], "agreement": {"margin": 0.1, "all methods": {"on_each_member's_sign": {"agree": 2, "disagree": 0}, "on_each_pair's_order": {"agree": 1, "disagree": 0}}, "r²SCAN+rVV10 against rev-vdW-DF2": {"on_each_member's_sign": {"agree": 2, "disagree": 0}, "on_each_pair's_order": {"agree": 1, "disagree": 0}, "mean_difference": -0.065, "mean_absolute_difference_as_percent_of_the_mean_size": 2.9, "mean_absolute_difference_in_changes_between_members_as_percent_of_their_mean_size": 1.5}, "optB88-vdW against rev-vdW-DF2": {"on_each_member's_sign": {"agree": 2, "disagree": 0}, "on_each_pair's_order": {"agree": 1, "disagree": 0}, "mean_difference": -0.27, "mean_absolute_difference_as_percent_of_the_mean_size": 12.0, "mean_absolute_difference_in_changes_between_members_as_percent_of_their_mean_size": 3.0}, "BEEF-vdW against rev-vdW-DF2": {"on_each_member's_sign": {"agree": 2, "disagree": 0}, "on_each_pair's_order": {"agree": 1, "disagree": 0}, "mean_difference": 0.3, "mean_absolute_difference_as_percent_of_the_mean_size": 13.3, "mean_absolute_difference_in_changes_between_members_as_percent_of_their_mean_size": 14.9}}}, {"quantity": "the change of work function, in eV", "methods_and_checks": ["Plane-wave PAW DFT in VASP 6.6.1, at 0 K with no vibrations. rev-vdW-DF2 relaxed the structures, and r²SCAN+rVV10, optB88-vdW and BEEF-vdW are single points on those. These calculations missed our marks against measured monolayers, as their changes of work function are off by 69 to 87%, mostly too negative, and their energies are unchecked. A second, harder search of 55 random layers found a packing over 0.1 eV lower for 3 of them, by up to 0.3 eV (16%). It moved their changes of work function, which depend strongly on the packing, by about 0.14 eV (12%) on average, and by up to 1.6 eV."], "members": [{"member": "Si–H* + R–CH=CH₂ → Si–CH₂CH₂R*", "rev-vdW-DF2": -0.75, "r²SCAN+rVV10": -0.75, "optB88-vdW": -0.74, "BEEF-vdW": -0.73}, {"member": "Si–H* + R–C≡CH → Si–CH=CHR*", "rev-vdW-DF2": -1.09, "r²SCAN+rVV10": -1.13, "optB88-vdW": -1.08, "BEEF-vdW": -1.08}], "agreement": {"margin": 0.3, "all methods": {"on_each_member's_sign": {"agree": 2, "disagree": 0}, "on_each_pair's_order": {"agree": 1, "disagree": 0}}, "r²SCAN+rVV10 against rev-vdW-DF2": {"on_each_member's_sign": {"agree": 2, "disagree": 0}, "on_each_pair's_order": {"agree": 1, "disagree": 0}, "mean_difference": -0.02, "mean_absolute_difference_as_percent_of_the_mean_size": 2.2, "mean_absolute_difference_in_changes_between_members_as_percent_of_their_mean_size": 11.8}, "optB88-vdW against rev-vdW-DF2": {"on_each_member's_sign": {"agree": 2, "disagree": 0}, "on_each_pair's_order": {"agree": 1, "disagree": 0}, "mean_difference": 0.01, "mean_absolute_difference_as_percent_of_the_mean_size": 1.1, "mean_absolute_difference_in_changes_between_members_as_percent_of_their_mean_size": 0.0}, "BEEF-vdW against rev-vdW-DF2": {"on_each_member's_sign": {"agree": 2, "disagree": 0}, "on_each_pair's_order": {"agree": 1, "disagree": 0}, "mean_difference": 0.015, "mean_absolute_difference_as_percent_of_the_mean_size": 1.6, "mean_absolute_difference_in_changes_between_members_as_percent_of_their_mean_size": 2.9}}}]}